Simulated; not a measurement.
{"material": "amorphous Sb₂₂Ge₁₀Se₆₈", "family": "chalcogenide glasses", "design": {"Ge": 10, "As": 0, "Sb": 22, "Si": 0, "Ga": 0, "chalcogens": {"Se": 100}}, "nominal_atomic_percent": {"Sb": 22, "Ge": 10, "Se": 68.0}, "method": "One small cell of this glass. Two learned potentials were used, both NEPs fitted to r²SCAN-D3. The second is the first, fitted further with 1,739 structures of Sb with S, Se or Te. The second quenched this cell from the melt, at the density of its own larger glasses. The first's quench, which is also among the runs, only gave the glass's own record its density. r²SCAN-D3 in the DFT code relaxed the atoms without spin, with the volume held, and HSE06 was run on the result. A gap lies between a cell's highest filled and lowest empty levels at Γ. The gap without tail states leaves about four orbitals per hundred atoms out of each band. The formation energy is from the elements' crystals, with no correction. The quench is many orders of magnitude faster than any real melt's, and the glass has no hydrogen or pores, so a deposited film may be denser or lighter. This composition may crystallise or unmix when it is really melted. The potentials' structures are approximate, which can leave the gaps a little too narrow, and the second's haven't been compared with measurements.", "check_against_measurements": "None of these values has been checked against measurements.", "atoms_in_the_cell": {"Ge": 8, "Sb": 18, "Se": 55}, "shows_crystalline_order": false, "formation_energy_ev_per_atom": -0.153, "r2scan_gap_ev": null, "r2scan_gap_without_tail_states_ev": 1.488, "hse06_gap_ev": null, "hse06_gap_without_tail_states_ev": 1.931, "relaxation": {"converged": true, "largest_force_left_ev_per_angstrom": 0.044}, "structure_from_the_learned_potential": {"cubic_cell_side_angstrom": 13.657, "positions_angstrom": {"Ge": [[3.473, 10.441, 10.13], [5.095, 12.567, 7.991], [8.192, 3.928, 7.399], [2.601, 6.415, 7.576], [11.938, 10.166, 9.057], [8.019, 7.024, 0.687], [9.906, 1.19, 1.536], [2.944, 11.998, 2.233]], "Sb": [[7.657, 9.205, 11.413], [3.975, 2.139, 1.536], [1.318, 0.859, 4.033], [12.988, 12.368, 6.407], [0.111, 3.78, 8.802], [9.216, 11.225, 7.025], [2.609, 4.785, 12.241], [13.096, 2.225, 12.025], [6.709, 8.228, 3.553], [10.656, 8.661, 2.293], [5.736, 1.508, 6.098], [10.419, 0.224, 10.527], [3.306, 6.289, 2.06], [11.522, 2.077, 4.266], [9.331, 5.001, 4.341], [9.114, 7.137, 8.471], [5.117, 12.654, 12.08], [1.968, 8.37, 4.954]], "Se": [[0.598, 7.539, 7.022], [0.949, 1.648, 9.989], [7.751, 1.645, 7.765], [0.297, 5.18, 11.066], [10.428, 4.273, 6.663], [5.99, 0.337, 2.282], [2.553, 7.115, 13.382], [6.957, 6.818, 12.259], [2.219, 0.241, 0.994], [6.31, 12.616, 5.938], [10.912, 11.167, 3.477], [7.828, 5.086, 9.416], [8.999, 1.693, 3.682], [0.114, 11.619, 8.792], [2.541, 12.269, 4.551], [10.264, 6.407, 0.817], [9.589, 7.566, 4.703], [11.055, 2.916, 10.556], [0.478, 1.076, 6.52], [6.491, 3.025, 11.835], [12.223, 1.04, 1.952], [6.872, 4.907, 5.736], [13.243, 11.212, 1.166], [12.241, 13.404, 12.274], [9.144, 12.762, 0.638], [5.302, 11.773, 1.939], [3.949, 10.505, 7.829], [11.216, 9.52, 6.871], [4.341, 8.709, 2.456], [5.03, 9.841, 11.896], [2.772, 12.528, 10.928], [7.245, 3.295, 0.4], [1.061, 6.581, 3.34], [8.078, 9.33, 1.466], [6.559, 12.664, 9.87], [4.482, 1.882, 12.083], [7.178, 8.812, 8.894], [2.456, 4.055, 7.636], [11.928, 9.648, 0.079], [3.527, 7.066, 9.708], [8.791, 11.253, 4.394], [1.715, 3.711, 0.771], [11.871, 4.471, 3.42], [3.224, 2.581, 4.088], [1.738, 10.158, 1.293], [10.267, 7.41, 10.821], [1.905, 8.671, 10.303], [10.082, 11.093, 10.174], [6.761, 5.904, 2.369], [10.68, 13.386, 7.014], [8.417, 13.634, 12.271], [3.903, 0.936, 7.87], [9.534, 3.07, 0.099], [12.429, 8.161, 10.242], [4.048, 7.032, 5.797]]}}, "structure_relaxed_by_dft": {"cubic_cell_side_angstrom": 13.657, "positions_angstrom": {"Ge": [[3.367, 10.555, 10.437], [5.07, 12.61, 7.983], [8.066, 3.865, 6.955], [2.812, 6.559, 7.815], [11.805, 10.152, 9.181], [7.807, 6.945, 0.56], [9.851, 0.729, 1.648], [2.76, 12.261, 1.923]], "Sb": [[7.832, 9.295, 11.231], [3.839, 2.37, 1.778], [1.241, 0.989, 4.297], [12.995, 12.351, 6.627], [0.561, 4.037, 9.021], [9.113, 11.442, 7.296], [2.681, 4.877, 12.377], [12.856, 2.419, 11.926], [6.405, 8.041, 3.659], [10.348, 8.701, 2.327], [5.924, 1.399, 5.802], [10.243, 0.533, 10.16], [3.016, 6.111, 2.285], [11.531, 1.945, 4.275], [9.688, 4.939, 3.641], [9.078, 7.058, 8.354], [5.357, 12.765, 12.064], [2.081, 8.536, 5.097]], "Se": [[0.752, 7.487, 7.261], [1.181, 1.905, 10.312], [7.865, 1.611, 7.564], [0.412, 5.471, 11.252], [10.288, 4.275, 6.164], [5.78, 0.43, 2.337], [3.243, 7.103, 13.565], [6.95, 6.858, 12.053], [2.043, 0.652, 0.971], [6.143, 12.261, 5.932], [10.686, 11.114, 3.41], [7.778, 4.964, 9.044], [8.969, 1.587, 3.674], [0.105, 11.46, 8.932], [2.559, 12.388, 4.259], [10.094, 6.413, 0.766], [10.119, 7.392, 4.525], [11.116, 3.066, 10.118], [0.775, 0.859, 6.852], [6.689, 2.803, 11.761], [12.139, 0.477, 2.114], [6.393, 4.322, 5.44], [13.297, 11.027, 0.271], [12.067, 13.56, 11.797], [9.004, 12.294, 0.847], [5.124, 12.103, 1.344], [3.777, 10.638, 8.125], [11.05, 9.713, 6.966], [4.156, 8.869, 2.834], [5.185, 10.031, 11.975], [2.775, 12.623, 11.33], [7.691, 3.393, 0.168], [0.859, 6.973, 3.422], [7.77, 9.206, 1.548], [6.651, 12.706, 9.738], [4.717, 1.751, 12.288], [7.172, 8.808, 8.791], [3.032, 4.249, 8.187], [12.086, 9.083, 0.278], [3.592, 7.281, 10.014], [8.692, 11.341, 4.626], [1.588, 4.111, 1.001], [12.097, 4.153, 3.064], [3.143, 2.735, 4.311], [1.824, 10.289, 0.947], [10.103, 7.33, 10.778], [1.898, 8.742, 10.702], [10.054, 11.193, 10.324], [6.549, 5.821, 2.228], [10.801, 13.613, 7.33], [8.069, 12.99, 12.5], [4.086, 1.065, 7.663], [9.824, 2.47, 0.021], [12.285, 8.038, 10.183], [4.12, 7.127, 5.9]]}}, "notes_on_the_results": {"why_null": "Values of r2scan_gap_ev and hse06_gap_ev that aren't known to be sound are left out."}, "run_times": ["the first learned potential's quench at 0.5 K/ps in LAMMPS, 4 melts to a run, 4 runs (400 atoms): 6,045 to 6,534 s each on 4 vCPUs (AMD EPYC).", "the second learned potential's quench at 0.5 K/ps in LAMMPS, 16 melts to a run: 5,256 s on 16 vCPUs (Intel Xeon).", "the second learned potential's quench of small cells in LAMMPS, 6 cells to a run: 135 s on 8 vCPUs (AMD EPYC).", "r²SCAN-D3 relaxation of the atoms in the DFT code, 6 cells to a run: 283 s on 16 vCPUs (AMD EPYC).", "HSE06 single point, 6 cells to a run: 305 s on 16 vCPUs (Intel Xeon).", "r²SCAN-D3 single point, 6 cells to a run: 111 s on 16 vCPUs (Intel Xeon)."]}